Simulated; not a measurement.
{"formula": "Fr2KGdF6", "space_group": "P-1", "property": "magnetic ground state among collinear orders", "method": {"name": "r²SCAN", "program": "dft", "known_error": "On compounds whose moments are Gd's in our tests, it told rightly whether a magnet has a net moment or is an antiferromagnet in 74 of 88, and gave a net moment to 14 of the 68 antiferromagnets."}, "notes": ["The moments are spins alone, and a site's is that within a sphere whose radius is about 0.4 of its atom's shortest bond.", "The values with spin–orbit coupling rest on a further run, with no atom moved and the spins started along c. All the others leave it out.", "The crystal's structure is within 0.1 Å of space group I4/m.", "Nearly all the compounds of Fr from which the hull is built are copies of like elements' compounds, so a missing competing phase is likelier than usual.", "The gap of a halide in r²SCAN is typically 25 to 35% too narrow, by our tests.", "With spin–orbit coupling a gap in r²SCAN is usually too narrow, so it needn't be nearer the real one than the gap without."], "caution": "Some of these results are doubtful; see the notes after them.", "values": {"magnetic_order": "ferromagnetic", "kind_of_order_is_decided_in_this_method": false, "net_moment_μB_per_formula_unit": 7.0, "magnetisation_T": 0.37, "site_moments_μB": {"Gd": 6.83}, "with_spin_orbit": {"sizes_of_spin_moments_μB": {"Gd": 6.8}, "net_spin_moment_μB_per_formula_unit": 6.97}, "without_it_on_the_same_k_points": {"sizes_of_spin_moments_μB": {"Gd": 6.83}, "net_spin_moment_μB_per_formula_unit": 7.0}, "list_of_orders": [{"order": "spins opposed in 2/3 of the Gd–Gd pairs at 6.77 Å", "energy_meV_per_magnetic_atom": -0.1}, {"order": "spins opposed in half of the Gd–Gd pairs at 6.77 Å", "energy_meV_per_magnetic_atom": 0.0}, {"order": "parallel spins", "energy_meV_per_magnetic_atom": 0}]}, "structure": {"cell": {"a": 6.766, "b": 6.766, "c": 6.773, "alpha": 60.06, "beta": 60.07, "gamma": 90}, "sites": [["Fr", "2i", 0.2499, 0.7499, 0.5], ["K", "1a", 0, 0, 0], ["Gd", "1e", 0.5, 0.5, 0], ["F", "2i", 0.2515, 0.2862, 1.0005], ["F", "2i", 0.2672, 0.272, 0.4618], ["F", "2i", 0.2888, 0.7506, 0.9953]], "relaxed_in": "r²SCAN", "starting_structure": "a guess, made by putting other elements into another crystal's structure, with its cell estimated from like compounds, by learned potentials and a fit to DFT's volumes"}, "ground_state": {"method": "r²SCAN", "program": "dft", "energy_above_hull_meV_per_atom": 0}, "notes_on_the_results": {"notes": ["By their coarse meshes of k-points, the list's energies can be several meV off.", "The lowest orders that were compared lie within 1 meV per magnetic atom of each other, so in this method the crystal would order only below about 10 K, if at all, unless other pairs of spins couple more strongly.", "The magnetic order is undecided, since the lowest states are too close to rank with confidence. One of them has opposed spins and no net moment, and the values are for another.", "This is the lowest state found from eight collinear starts. The list's distances and energies, per Gd, are from rougher runs with fewer k-points, on the structure relaxed from parallel spins. With the two compared states relaxed and with the full k-points, the best other state lies within 0.1 meV per Gd of it. In the rougher runs, an opposed order at 0.0 meV per Gd has a gap in r²SCAN that is 0.06 eV wider than parallel spins'."]}}